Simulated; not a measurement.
{"formula": "Pt6InAs", "space_group": "P4/mmm", "property": "orbital make-up of the electronic states", "method": {"name": "r²SCAN, with Löwdin's projections of the states", "program": "our DFT code", "known_error": "In our tests on 61 crystals, our DFT code and VASP agreed within 0.05 eV on a centre and 1 point on a share nine times in ten, but another choice of orbitals often changes a share by 10 to 60% of itself, and typically moves a centre by 0.1 eV, or by 0.3 for an early metal's d and 0.7 for a metal's p."}, "notes": ["Our DFT code projects the states on free atoms' orbitals, made orthogonal by Löwdin's method, and our own script averages over energy, so counts and shares are approximate.", "A shell's centre is the mean energy of the middle 80% of its filled states, over all its element's atoms, and its marks are the means around their 10% and 90% points. Its count includes its share of the bonds, so a formally empty shell has one too.", "Energies are from the Fermi level, and states are counted down to −12 eV, or −17 for In 5s, In 5p, As 4s and As 4p. A shell may have gaps between its marks, so its centre is a mean and needn't be a level. Weight in a distant band can pull a mark far out, and the centre too.", "Densities of states are of both spins, and are converged to about 5%, except beside narrow peaks and in dips. Those at the Fermi level are averaged over about 0.1 eV, so beside a steep edge they take in its tail.", "The rest of the states lies in shells that aren't named, such as most elements' outer s, or in no orbital, as between the atoms. Most metals' empty p shells aren't projected on, so their neighbours' counts and shares take in part of that weight.", "These states are calculated without spin–orbit coupling, which would split In 5p and Pt 5d."], "structure": {"cell": {"a": 4.007, "c": 7.919}, "sites": [["Pt", "1a", 0, 0, 0], ["Pt", "1b", 0, 0, 0.5], ["Pt", "4i", 0, 0.5, 0.255], ["In", "1c", 0.5, 0.5, 0], ["As", "1d", 0.5, 0.5, 0.5]], "relaxed_in": "r²SCAN", "starting_structure": "a guess, made by putting other elements into a known structure and scaling its cell"}, "values": {"filled_shells": {"Pt 5d": {"electrons_per_atom": 9.0, "centre_eV": -3.45, "lower_mark_eV": -6.0, "upper_mark_eV": -1.2}, "In 5s": {"electrons_per_atom": 1.2, "centre_eV": -6.82, "lower_mark_eV": -9.4, "upper_mark_eV": -1.0}, "In 5p": {"electrons_per_atom": 2.0, "centre_eV": -5.16, "lower_mark_eV": -8.0, "upper_mark_eV": -2.5}, "As 4s": {"electrons_per_atom": 1.8, "centre_eV": -11.68, "lower_mark_eV": -13.6, "upper_mark_eV": -2.2}, "As 4p": {"electrons_per_atom": 3.1, "centre_eV": -6.01, "lower_mark_eV": -8.0, "upper_mark_eV": -2.4}}, "states_at_the_fermi_level_per_eV_per_atom": 0.61, "mean_states_per_eV_per_atom_in_ranges_from_the_fermi_level": {"−1.5 to 0 eV": 0.64, "−0.3 to 0 eV": 0.59, "0 to 0.3 eV": 0.58, "0 to 1.5 eV": 0.52}, "shares_at_the_fermi_level_percent": {"Pt 5d": 81, "As 4p": 9, "As 4s": 2, "In 5p": 1, "the rest": 7}, "states_at_the_fermi_level_per_eV_per_atom_of_its_element": {"Pt 5d": 0.66, "In 5s": 0.012, "In 5p": 0.061, "As 4s": 0.098, "As 4p": 0.44}}, "ground_state": {"method": "r²SCAN", "program": "our DFT code", "energy_above_hull_meV_per_atom": 153, "magnetic_order": "none"}, "notes_on_the_results": {"notes": ["Within 1.5 eV of the Fermi level the density of states, per eV and atom and averaged over about 0.1 eV, is highest (1.11) at the lower end of that range. Within 1.5 eV of the Fermi level it is lowest (0.29) at the upper end of that range."]}, "run_times": {"this_property": ["Our DFT code, r²SCAN single point with density of states (8 atoms, 405 k-points, 2,304-point k-mesh for the density of states): 15 s on 16 vCPUs (AMD EPYC)."]}}